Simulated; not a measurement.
{"material": "amorphous Si₉₁Ti₉ oxide", "family": "silicate, aluminate and oxynitride glasses", "design": {"Al": 0, "Mg": 0, "Sr": 0, "La": 0, "Y": 0, "Sc": 0, "Ta": 0, "Ti": 9, "nitrogen": 0}, "nominal_atomic_percent": {"Si": 30.33, "Ti": 3.0, "O": 66.67}, "method": "One small cell of this glass, which a learned potential quenched from the melt. r²SCAN in the DFT code relaxed the atoms without spin, in a cell whose volume the potential had set, and HSE06 was run on the result. A gap lies between a cell's highest filled and lowest empty levels at Γ, so tail and defect states count. The formation energy is from the elements' crystals and O₂ and N₂ molecules, with no correction. The quench is many orders of magnitude faster than any real melt's, and the glass has no hydrogen or pores, so a deposited film may be denser or lighter. This composition may crystallise or unmix when it is really melted.", "check_against_measurements": "None of these values has been checked against measurements.", "atoms_in_the_cell": {"O": 54, "Si": 25, "Ti": 2}, "shows_crystalline_order": false, "formation_energy_ev_per_atom": -2.946, "r2scan_gap_ev": 4.782, "hse06_gap_ev": 6.187, "relaxation": {"converged": true, "steps": 4, "energy_change_ev": -0.074, "largest_force_left_ev_per_angstrom": 0.045}, "structure_from_the_learned_potential": {"cubic_cell_side_angstrom": 10.772, "positions_angstrom": {"O": [[9.06, 3.184, 10.419], [2.762, 4.163, 2.372], [4.706, 5.029, 4.071], [5.122, 2.105, 9.44], [8.435, 7.858, 4.159], [9.413, 1.025, 1.593], [1.216, 1.765, 2.259], [7.972, 9.491, 1.349], [2.749, 9.24, 1.369], [2.932, 3.466, 7.184], [8.099, 10.284, 4.817], [0.32, 7.778, 8.336], [5.774, 10.759, 6.623], [7.581, 5.466, 3.661], [10.26, 5.999, 3.907], [9.134, 8.487, 6.6], [0.379, 9.998, 1.89], [10.346, 0.663, 3.983], [3.373, 2.238, 0.792], [0.442, 9.984, 6.949], [2.543, 1.788, 9.179], [6.797, 0.958, 2.058], [5.628, 2.553, 6.764], [1.081, 1.918, 6.322], [7.527, 2.519, 8.475], [8.083, 2.07, 4.05], [1.198, 7.807, 3.013], [5.743, 6.166, 2.051], [3.129, 4.384, 9.528], [8.991, 7.022, 1.832], [4.823, 6.006, 10.478], [3.925, 8.762, 6.756], [6.254, 3.477, 2.692], [3.209, 8.562, 9.541], [9.91, 1.223, 8.902], [2.752, 3.266, 4.659], [7.149, 7.209, 0.087], [10.324, 5.913, 10.011], [2.146, 5.809, 4.384], [5.641, 4.467, 8.512], [6.579, 8.432, 5.884], [9.356, 8.352, 10.247], [3.548, 1.155, 5.952], [0.687, 7.609, 5.666], [9.223, 1.292, 6.283], [5.573, 1.46, 4.341], [5.626, 8.608, 8.39], [4.142, 10.756, 10.514], [1.038, 3.682, 0.572], [3.915, 6.457, 8.085], [5.02, 8.416, 0.737], [0.92, 7.852, 0.318], [7.792, 0.768, 10.398], [0.703, 3.651, 8.629]], "Si": [[10.77, 0.698, 2.418], [4.398, 5.303, 9.114], [7.996, 0.332, 1.164], [10.749, 8.429, 6.882], [1.277, 8.686, 1.663], [8.803, 6.519, 3.372], [5.157, 1.288, 5.887], [3.785, 9.249, 0.148], [6.072, 5.034, 3.149], [3.818, 1.513, 10.188], [6.656, 2.013, 3.272], [2.284, 3.328, 8.645], [8.936, 0.896, 4.76], [4.052, 8.058, 8.254], [2.109, 2.937, 1.536], [0.881, 6.808, 4.256], [5.981, 2.894, 8.307], [8.57, 1.896, 9.539], [3.126, 4.619, 3.885], [10.674, 7.491, 9.877], [8.081, 8.784, 5.399], [8.369, 8.049, 0.718], [5.678, 6.95, 0.66], [5.534, 9.193, 6.843], [2.557, 2.431, 5.995]], "Ti": [[10.574, 4.144, 10.145], [10.675, 0.915, 7.26]]}}, "structure_relaxed_by_dft": {"cubic_cell_side_angstrom": 10.772, "positions_angstrom": {"O": [[9.106, 3.197, 10.395], [2.756, 4.131, 2.394], [4.692, 5.036, 4.06], [5.11, 2.101, 9.424], [8.474, 7.883, 4.167], [9.414, 1.05, 1.624], [1.236, 1.727, 2.269], [7.975, 9.523, 1.347], [2.71, 9.3, 1.333], [2.973, 3.455, 7.22], [8.088, 10.296, 4.808], [0.291, 7.743, 8.32], [5.775, 10.734, 6.611], [7.55, 5.516, 3.658], [10.242, 5.995, 3.869], [9.109, 8.516, 6.618], [0.323, 9.97, 1.913], [10.359, 0.665, 4.004], [3.411, 2.209, 0.829], [0.451, 9.962, 6.976], [2.52, 1.805, 9.231], [6.8, 0.983, 2.065], [5.655, 2.532, 6.761], [1.1, 1.922, 6.392], [7.538, 2.528, 8.482], [8.093, 2.074, 4.07], [1.203, 7.784, 2.978], [5.713, 6.122, 2.001], [3.149, 4.384, 9.55], [8.969, 7.063, 1.832], [4.845, 6.079, 10.394], [3.926, 8.739, 6.756], [6.271, 3.486, 2.721], [3.242, 8.52, 9.532], [9.904, 1.219, 8.885], [2.748, 3.273, 4.698], [7.137, 7.259, 0.08], [10.315, 5.917, 10.046], [2.121, 5.805, 4.375], [5.648, 4.458, 8.5], [6.569, 8.411, 5.861], [9.35, 8.368, 10.24], [3.558, 1.156, 5.972], [0.639, 7.614, 5.634], [9.225, 1.257, 6.302], [5.571, 1.467, 4.345], [5.643, 8.565, 8.365], [4.154, 10.743, 10.469], [1.068, 3.631, 0.57], [3.906, 6.426, 8.031], [4.995, 8.424, 0.784], [0.921, 7.868, 0.285], [7.799, 0.806, 10.415], [0.718, 3.69, 8.636]], "Si": [[10.77, 0.686, 2.435], [4.402, 5.298, 9.082], [8.004, 0.362, 1.177], [10.721, 8.422, 6.873], [1.258, 8.688, 1.644], [8.789, 6.545, 3.365], [5.164, 1.271, 5.892], [3.775, 9.245, 0.133], [6.06, 5.044, 3.142], [3.82, 1.512, 10.197], [6.668, 2.023, 3.292], [2.291, 3.331, 8.67], [8.946, 0.891, 4.764], [4.073, 8.017, 8.239], [2.128, 2.9, 1.549], [0.856, 6.807, 4.228], [5.984, 2.887, 8.303], [8.59, 1.913, 9.539], [3.113, 4.616, 3.896], [10.651, 7.484, 9.873], [8.072, 8.791, 5.399], [8.361, 8.083, 0.709], [5.67, 6.969, 0.64], [5.53, 9.166, 6.83], [2.57, 2.43, 6.032]], "Ti": [[10.615, 4.152, 10.157], [10.674, 0.89, 7.265]]}}, "run_times": ["a learned potential's quench at 7 K/ps in LAMMPS, 4 melts to a run, 4 runs (399 atoms): 3,590 to 3,691 s each on 4 vCPUs (AMD EPYC).", "a learned potential's quench of 6 small cells in LAMMPS (81 atoms): 178 s on 4 vCPUs (AMD EPYC).", "r²SCAN relaxation, 6 runs (81 atoms): 25 to 143 s each on 16 vCPUs (AMD EPYC, Intel Xeon).", "r²SCAN single point, 6 runs (81 atoms): 7 to 16 s each on 16 vCPUs (AMD EPYC, Intel Xeon).", "HSE06 single point, 6 runs (81 atoms): 17 to 25 s each on 16 vCPUs (AMD EPYC, Intel Xeon)."]}